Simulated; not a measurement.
{"series": "Cu clusters on α-cristobalite SiO₂(101) with 4.9 Si–H per nm²", "what_changes": "the number of atoms", "about": "These values are gathered from the members' own records, and the series may have further members that aren't given here. A pair of members is compared in the methods that have both. The methods disagree on it if two put it in opposite orders, each by more than any stated margin, and it's otherwise too close to tell if one is within that margin. Signs are counted likewise. A percentage is null where the mean size is within the margin. Agreement between methods doesn't show that they're right.", "quantities": [{"quantity": "heaped less flat, for the whole cluster (positive if flat is lower), in eV", "methods_and_checks": ["Slab DFT in our DFT code, on the lowest flat and heaped clusters that a search with learned potentials and DFT found. Each semilocal method relaxed those, and any hybrid's or VASP's values are single points. A positive binding is a gain. One that breaks or much stretches a bond of the slab counts as reacted, and is used only where no other was found, or where most clusters react. A cluster is heaped if an atom sits on top of others, or stands over 1.2 Å above one and clearly further from the slab, so an upright one counts. Any other is called flat, and can be tilted, puckered or even three-dimensional. Either may be a saddle. This method missed our own marks against measurements. In r²SCAN+rVV10, dimers' binding on metals had a median error of 47% (0.09 eV; always guessing the measured median gives 34%), too strong in 6 of 14, with the right sign in 10 of 11 changes over 0.1 eV. Lone atoms' binding, nearly all on metals, had a median error of 26% (0.53 eV; always guessing the measured median gives 15%), too strong in 21 of 26, with the right sign in 48 of 62 changes over 0.1 eV. Whether the flat cluster of six is the lower gave the observed wetting in 50 of 59 pairs, and wrongly said 'wets' in 9 and 'does not wet' in 0, while guessing that metals alone are wetted gets 50. No nitride, silica or passivated face was among these. The search can miss a form's lowest cluster, and the slab, its mesh or a sheet's cell can be too small. A search of twice the effort from another seed, on 25 random pairs whose surface mostly stays intact, ended over 0.1 eV lower for 8 of 129 structures and as much higher for 1 (by at most 1.2 eV, or 11% of that one's binding against free atoms). It found 6 forms that the first hadn't, and missed 3. With a denser mesh (and a metal one layer thicker) or a wider sheet, the binding per atom of 12 clusters of four against free atoms moved by at most 0.09 eV (2%). Heaped less flat moved by at most 0.11 eV (10% of its mean size), but for one case whose new search missed the lowest heap, by 2.0 eV."], "members": [{"member": "2 atoms", "r²SCAN+rVV10": 0.24, "PBEsol": 0.46, "rev-vdW-DF2": 0.0, "HSE06+D3(BJ)": -0.09}, {"member": "3 atoms", "note": "A reacted structure lies 0.7 eV lower in r²SCAN+rVV10. Its own record lists doubts.", "r²SCAN+rVV10": 0.22, "PBEsol": 0.41, "rev-vdW-DF2": 0.08}, {"member": "4 atoms", "note": "A reacted structure lies 0.5 eV lower in r²SCAN+rVV10. Its own record lists doubts.", "r²SCAN+rVV10": 0.77, "PBEsol": 0.97, "HSE06+D3(BJ)": 0.38}, {"member": "5 atoms", "note": "Its flat form's atoms differ in height by 1.1 Å, so that form isn't a level layer. A reacted structure lies 0.4 eV lower in r²SCAN+rVV10. Its own record lists doubts.", "r²SCAN+rVV10": -0.86}, {"member": "6 atoms", "note": "Its flat form's atoms differ in height by 1.2 Å, so that form isn't a level layer. A reacted structure lies 0.7 eV lower in r²SCAN+rVV10. Its own record lists doubts.", "r²SCAN+rVV10": -1.02, "rev-vdW-DF2": -0.44, "HSE06+D3(BJ)": -0.36}], "agreement": {"margin": 0.05, "all methods": {"on_each_member's_sign": {"agree": 3, "disagree": 1}, "on_each_pair's_order": {"agree": 5, "disagree": 0, "too_close_to_tell": 1}}, "PBEsol against r²SCAN+rVV10": {"on_each_member's_sign": {"agree": 3, "disagree": 0}, "on_each_pair's_order": {"agree": 2, "disagree": 0, "too_close_to_tell": 1}, "mean_difference": 0.203, "mean_absolute_difference_as_percent_of_the_mean_size": 49.6, "mean_absolute_difference_in_changes_between_members_as_percent_of_their_mean_size": 5.5}, "rev-vdW-DF2 against r²SCAN+rVV10": {"on_each_member's_sign": {"agree": 2, "disagree": 0, "too_close_to_tell": 1}, "on_each_pair's_order": {"agree": 2, "disagree": 0, "too_close_to_tell": 1}, "mean_difference": 0.0667, "mean_absolute_difference_as_percent_of_the_mean_size": 64.9, "mean_absolute_difference_in_changes_between_members_as_percent_of_their_mean_size": 65.1}, "HSE06+D3(BJ) against r²SCAN+rVV10": {"on_each_member's_sign": {"agree": 2, "disagree": 1}, "on_each_pair's_order": {"agree": 3, "disagree": 0}, "mean_difference": -0.02, "mean_absolute_difference_as_percent_of_the_mean_size": 68.0, "mean_absolute_difference_in_changes_between_members_as_percent_of_their_mean_size": 58.7}}}, {"quantity": "binding of the last atom, against a lone adatom, in eV", "methods_and_checks": ["Slab DFT in our DFT code, on the lowest flat and heaped clusters that a search with learned potentials and DFT found. Each semilocal method relaxed those, and any hybrid's or VASP's values are single points. A positive binding is a gain. One that breaks or much stretches a bond of the slab counts as reacted, and is used only where no other was found, or where most clusters react. A cluster is heaped if an atom sits on top of others, or stands over 1.2 Å above one and clearly further from the slab, so an upright one counts. Any other is called flat, and can be tilted, puckered or even three-dimensional. Either may be a saddle. This method missed our own marks against measurements. In r²SCAN+rVV10, dimers' binding on metals had a median error of 47% (0.09 eV; always guessing the measured median gives 34%), too strong in 6 of 14, with the right sign in 10 of 11 changes over 0.1 eV. Lone atoms' binding, nearly all on metals, had a median error of 26% (0.53 eV; always guessing the measured median gives 15%), too strong in 21 of 26, with the right sign in 48 of 62 changes over 0.1 eV. Whether the flat cluster of six is the lower gave the observed wetting in 50 of 59 pairs, and wrongly said 'wets' in 9 and 'does not wet' in 0, while guessing that metals alone are wetted gets 50. No nitride, silica or passivated face was among these. The search can miss a form's lowest cluster, and the slab, its mesh or a sheet's cell can be too small. A search of twice the effort from another seed, on 25 random pairs whose surface mostly stays intact, ended over 0.1 eV lower for 8 of 129 structures and as much higher for 1 (by at most 1.2 eV, or 11% of that one's binding against free atoms). It found 6 forms that the first hadn't, and missed 3. With a denser mesh (and a metal one layer thicker) or a wider sheet, the binding per atom of 12 clusters of four against free atoms moved by at most 0.09 eV (2%). Heaped less flat moved by at most 0.11 eV (10% of its mean size), but for one case whose new search missed the lowest heap, by 2.0 eV."], "members": [{"member": "2 atoms", "r²SCAN+rVV10": 2.64, "PBEsol": 3.11, "rev-vdW-DF2": 2.46, "HSE06+D3(BJ)": 2.27}, {"member": "3 atoms", "note": "A reacted structure lies 0.7 eV lower in r²SCAN+rVV10. Its own record lists doubts.", "r²SCAN+rVV10": 1.55, "PBEsol": 1.61, "rev-vdW-DF2": 1.46}, {"member": "4 atoms", "note": "A reacted structure lies 0.5 eV lower in r²SCAN+rVV10. Its own record lists doubts.", "r²SCAN+rVV10": 2.85, "PBEsol": 3.18, "rev-vdW-DF2": 2.74}, {"member": "5 atoms", "note": "Its flat form's atoms differ in height by 1.1 Å, so that form isn't a level layer. A reacted structure lies 0.4 eV lower in r²SCAN+rVV10. Its own record lists doubts.", "r²SCAN+rVV10": 2.42, "PBEsol": 2.56, "rev-vdW-DF2": 2.01}, {"member": "6 atoms", "note": "Its flat form's atoms differ in height by 1.2 Å, so that form isn't a level layer. A reacted structure lies 0.7 eV lower in r²SCAN+rVV10. Its own record lists doubts.", "r²SCAN+rVV10": 3.06, "PBEsol": 3.32, "rev-vdW-DF2": 2.75}], "agreement": {"margin": 0.05, "all methods": {"on_each_member's_sign": {"agree": 5, "disagree": 0}, "on_each_pair's_order": {"agree": 9, "disagree": 0, "too_close_to_tell": 1}}, "PBEsol against r²SCAN+rVV10": {"on_each_member's_sign": {"agree": 5, "disagree": 0}, "on_each_pair's_order": {"agree": 10, "disagree": 0}, "mean_difference": 0.252, "mean_absolute_difference_as_percent_of_the_mean_size": 10.1, "mean_absolute_difference_in_changes_between_members_as_percent_of_their_mean_size": 29.3}, "rev-vdW-DF2 against r²SCAN+rVV10": {"on_each_member's_sign": {"agree": 5, "disagree": 0}, "on_each_pair's_order": {"agree": 9, "disagree": 0, "too_close_to_tell": 1}, "mean_difference": -0.22, "mean_absolute_difference_as_percent_of_the_mean_size": 8.8, "mean_absolute_difference_in_changes_between_members_as_percent_of_their_mean_size": 24.3}}}, {"quantity": "energy per atom over the bulk metal, in eV", "methods_and_checks": ["Slab DFT in our DFT code, on the lowest flat and heaped clusters that a search with learned potentials and DFT found. Each semilocal method relaxed those, and any hybrid's or VASP's values are single points. A positive binding is a gain. One that breaks or much stretches a bond of the slab counts as reacted, and is used only where no other was found, or where most clusters react. A cluster is heaped if an atom sits on top of others, or stands over 1.2 Å above one and clearly further from the slab, so an upright one counts. Any other is called flat, and can be tilted, puckered or even three-dimensional. Either may be a saddle. This method missed our own marks against measurements. In r²SCAN+rVV10, dimers' binding on metals had a median error of 47% (0.09 eV; always guessing the measured median gives 34%), too strong in 6 of 14, with the right sign in 10 of 11 changes over 0.1 eV. Lone atoms' binding, nearly all on metals, had a median error of 26% (0.53 eV; always guessing the measured median gives 15%), too strong in 21 of 26, with the right sign in 48 of 62 changes over 0.1 eV. Whether the flat cluster of six is the lower gave the observed wetting in 50 of 59 pairs, and wrongly said 'wets' in 9 and 'does not wet' in 0, while guessing that metals alone are wetted gets 50. No nitride, silica or passivated face was among these. The search can miss a form's lowest cluster, and the slab, its mesh or a sheet's cell can be too small. A search of twice the effort from another seed, on 25 random pairs whose surface mostly stays intact, ended over 0.1 eV lower for 8 of 129 structures and as much higher for 1 (by at most 1.2 eV, or 11% of that one's binding against free atoms). It found 6 forms that the first hadn't, and missed 3. With a denser mesh (and a metal one layer thicker) or a wider sheet, the binding per atom of 12 clusters of four against free atoms moved by at most 0.09 eV (2%). Heaped less flat moved by at most 0.11 eV (10% of its mean size), but for one case whose new search missed the lowest heap, by 2.0 eV."], "members": [{"member": "2 atoms", "r²SCAN+rVV10": 2.46, "PBEsol": 2.3, "rev-vdW-DF2": 2.2}, {"member": "3 atoms", "note": "A reacted structure lies 0.7 eV lower in r²SCAN+rVV10. Its own record lists doubts.", "r²SCAN+rVV10": 2.39, "PBEsol": 2.28, "rev-vdW-DF2": 2.13}, {"member": "4 atoms", "note": "A reacted structure lies 0.5 eV lower in r²SCAN+rVV10. Its own record lists doubts.", "r²SCAN+rVV10": 2.02, "PBEsol": 1.88, "rev-vdW-DF2": 1.77}, {"member": "5 atoms", "note": "Its flat form's atoms differ in height by 1.1 Å, so that form isn't a level layer. A reacted structure lies 0.4 eV lower in r²SCAN+rVV10. Its own record lists doubts.", "r²SCAN+rVV10": 1.89, "PBEsol": 1.77, "rev-vdW-DF2": 1.7}, {"member": "6 atoms", "note": "Its flat form's atoms differ in height by 1.2 Å, so that form isn't a level layer. A reacted structure lies 0.7 eV lower in r²SCAN+rVV10. Its own record lists doubts.", "r²SCAN+rVV10": 1.7, "PBEsol": 1.56, "rev-vdW-DF2": 1.53}], "agreement": {"margin": 0.04, "all methods": {"on_each_member's_sign": {"agree": 5, "disagree": 0}, "on_each_pair's_order": {"agree": 9, "disagree": 0, "too_close_to_tell": 1}}, "PBEsol against r²SCAN+rVV10": {"on_each_member's_sign": {"agree": 5, "disagree": 0}, "on_each_pair's_order": {"agree": 9, "disagree": 0, "too_close_to_tell": 1}, "mean_difference": -0.134, "mean_absolute_difference_as_percent_of_the_mean_size": 6.4, "mean_absolute_difference_in_changes_between_members_as_percent_of_their_mean_size": 5.9}, "rev-vdW-DF2 against r²SCAN+rVV10": {"on_each_member's_sign": {"agree": 5, "disagree": 0}, "on_each_pair's_order": {"agree": 10, "disagree": 0}, "mean_difference": -0.226, "mean_absolute_difference_as_percent_of_the_mean_size": 10.8, "mean_absolute_difference_in_changes_between_members_as_percent_of_their_mean_size": 12.4}}}]}